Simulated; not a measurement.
{"formula": "ScAuAs2", "space_group": "P4/nmm", "property": "orbital make-up of the electronic states", "method": {"name": "r²SCAN, with Löwdin's projections of the states", "program": "our DFT code", "known_error": "In our tests on 61 crystals, our DFT code and VASP agreed within 0.05 eV on a centre and 1 point on a share nine times in ten, but another choice of orbitals often changes a share by 10 to 60% of itself, and typically moves a centre by 0.1 eV, or by 0.3 for an early metal's d and 0.7 for a metal's p."}, "notes": ["Our DFT code projects the states on free atoms' orbitals, made orthogonal by Löwdin's method, and our own script averages over energy, so counts and shares are approximate.", "A shell's centre is the mean energy of the middle 80% of its filled states, over all its element's atoms, and its marks are the means around their 10% and 90% points. Its count includes its share of the bonds, so a formally empty shell has one too.", "Energies are from the Fermi level, and states are counted down to −12 eV, or −17 for Sc 3d, As 4s and As 4p. A shell may have gaps between its marks, so its centre is a mean and needn't be a level. Weight in a distant band can pull a mark far out, and the centre too.", "Densities of states are of both spins, and are converged to about 5%, except beside narrow peaks and in dips. Those at the Fermi level are averaged over about 0.1 eV, so beside a steep edge they take in its tail.", "The rest of the states lies in shells that aren't named, such as most elements' outer s, or in no orbital, as between the atoms. Most metals' empty p shells aren't projected on, so their neighbours' counts and shares take in part of that weight.", "The d shell of Sc is wide enough to take in part of the neighbours' states, so its weight in the filled states and at the Fermi level can be too high.", "These states are calculated without spin–orbit coupling, which would split Au 5d."], "caution": "The crystal's structure or ground state is in some doubt; see the notes after the results.", "structure": {"origin_choice": 2, "cell": {"a": 3.875, "c": 9.96}, "sites": [["Sc", "2c", 0.25, 0.25, 0.2771], ["Au", "2a", 0.75, 0.25, 0], ["As", "2b", 0.75, 0.25, 0.5], ["As", "2c", 0.25, 0.25, 0.7952]], "relaxed_in": "r²SCAN", "starting_structure": "a guess, made by putting other elements into a known structure and scaling its cell"}, "values": {"filled_shells": {"Sc 3d": {"electrons_per_atom": 1.9, "centre_eV": -2.29, "lower_mark_eV": -7.9, "upper_mark_eV": -0.4}, "Au 5d": {"electrons_per_atom": 9.7, "centre_eV": -4.52, "lower_mark_eV": -6.3, "upper_mark_eV": -2.2}, "As 4s": {"electrons_per_atom": 1.7, "centre_eV": -10.86, "lower_mark_eV": -12.9, "upper_mark_eV": -5.2}, "As 4p": {"electrons_per_atom": 3.7, "centre_eV": -3.23, "lower_mark_eV": -6.9, "upper_mark_eV": -0.6}}, "states_at_the_fermi_level_per_eV_per_atom": 0.33, "mean_states_per_eV_per_atom_in_ranges_from_the_fermi_level": {"−1.5 to 0 eV": 0.56, "−0.3 to 0 eV": 0.43, "0 to 0.3 eV": 0.2, "0 to 1.5 eV": 0.23}, "shares_at_the_fermi_level_percent": {"As 4p": 61, "Sc 3d": 21, "Au 5d": 8, "As 4s": 4, "the rest": 6}, "states_at_the_fermi_level_per_eV_per_atom_of_its_element": {"Sc 3d": 0.27, "Au 5d": 0.1, "As 4s": 0.025, "As 4p": 0.4}}, "ground_state": {"method": "r²SCAN", "program": "our DFT code", "energy_above_hull_meV_per_atom": 169, "magnetic_order": "none"}, "notes_on_the_results": {"notes": ["Within 1.5 eV of the Fermi level the density of states, per eV and atom and averaged over about 0.1 eV, is highest (0.80) at −0.85 eV. Within 1.5 eV of the Fermi level it is lowest (0.11) at +0.45 eV.", "The remaining notes are on the crystal's structure and ground state.", "The crystal's relaxation moved far from the starting structure."]}, "run_times": {"this_property": ["Our DFT code, r²SCAN single point with density of states (8 atoms, 324 k-points, 2,023-point k-mesh for the density of states): 13 s on 16 vCPUs (AMD EPYC)."]}}